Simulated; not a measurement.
{"series": "Adsorption of HCl on the Cl-ended (100) faces of Si and Ge", "what_changes": "the share of Ge", "about": "These values are gathered from the members' own records, and the series may have further members that aren't given here. A pair of members is compared in the methods that have both. The methods disagree on it if two put it in opposite orders, each by more than any stated margin, and it's otherwise too close to tell if one is within that margin. Signs are counted likewise. A percentage is null where the mean size is within the margin. Agreement between methods doesn't show that they're right.", "quantities": [{"quantity": "adsorption energy, in eV", "methods_and_checks": ["Plane-wave PAW DFT, with one adsorbate in a periodic slab's cell. A learned potential proposed the poses, r²SCAN+rVV10 relaxed the best, and the other functionals took its lowest structure, which they relaxed again on metals and left as it was elsewhere, so another form may be lower in them. Each value is for the lowest structure found in which the adsorbate stays whole, counted from the clean slab and the free adsorbate, and is negative for binding. A member that reacted in every start, or in effect in its lowest structure, is missing. Reactions weren't searched for and no barrier was calculated, so a member with no remark on a lower product may be only metastable too. Members can also differ in their cell, as each one's coverage shows, and unlike surfaces in their slab's thickness and in how fully they're ended."], "members": [{"member": "Si(100)-(2×1), with one Cl on each dimer atom", "note": "0.8 per nm²; no bond to the surface; its class is unchecked against measurements", "r²SCAN+rVV10": -0.16, "rev-vdW-DF2": -0.13, "RPBE-D3": -0.14, "HSE06-D3": -0.16, "ωB97M-V": -0.16}, {"member": "Si₀.₅Ge₀.₅(100)-(2×1), with one Cl on each dimer atom", "note": "0.8 per nm²; hydrogen-bonded; its class is unchecked against measurements", "r²SCAN+rVV10": -0.17, "rev-vdW-DF2": -0.14, "RPBE-D3": -0.15, "HSE06-D3": -0.17, "ωB97M-V": -0.16}, {"member": "Ge(100)-(2×1), with one Cl on each dimer atom", "note": "0.8 per nm²; no bond to the surface; its class is unchecked against measurements", "r²SCAN+rVV10": -0.16, "rev-vdW-DF2": -0.14, "RPBE-D3": -0.14, "HSE06-D3": -0.16, "ωB97M-V": -0.15}], "agreement": {"margin": 0.05, "all methods": {"on_each_member's_sign": {"agree": 3, "disagree": 0}, "on_each_pair's_order": {"agree": 0, "disagree": 0, "too_close_to_tell": 3}}, "rev-vdW-DF2 against r²SCAN+rVV10": {"on_each_member's_sign": {"agree": 3, "disagree": 0}, "on_each_pair's_order": {"agree": 0, "disagree": 0, "too_close_to_tell": 3}, "mean_difference": 0.0267, "mean_absolute_difference_as_percent_of_the_mean_size": 16.3, "mean_absolute_difference_in_changes_between_members_as_percent_of_their_mean_size": null}, "RPBE-D3 against r²SCAN+rVV10": {"on_each_member's_sign": {"agree": 3, "disagree": 0}, "on_each_pair's_order": {"agree": 0, "disagree": 0, "too_close_to_tell": 3}, "mean_difference": 0.02, "mean_absolute_difference_as_percent_of_the_mean_size": 12.2, "mean_absolute_difference_in_changes_between_members_as_percent_of_their_mean_size": null}, "HSE06-D3 against r²SCAN+rVV10": {"on_each_member's_sign": {"agree": 3, "disagree": 0}, "on_each_pair's_order": {"agree": 0, "disagree": 0, "too_close_to_tell": 3}, "mean_difference": 0.0, "mean_absolute_difference_as_percent_of_the_mean_size": 0.0, "mean_absolute_difference_in_changes_between_members_as_percent_of_their_mean_size": null}, "ωB97M-V against r²SCAN+rVV10": {"on_each_member's_sign": {"agree": 3, "disagree": 0}, "on_each_pair's_order": {"agree": 0, "disagree": 0, "too_close_to_tell": 3}, "mean_difference": 0.00667, "mean_absolute_difference_as_percent_of_the_mean_size": 4.1, "mean_absolute_difference_in_changes_between_members_as_percent_of_their_mean_size": null}}}]}